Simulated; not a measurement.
{"subject": "Diffusion of Hf along the coincidence interface of Rh(111) with Al-terminated α-Al2O3(0001)", "series": ["Solutes and the host's own atoms diffusing along the coincidence interface of Rh(111) with Al-terminated α-Al2O3(0001), in which the moving element changes", "Diffusion of Hf along interfaces of Rh (fcc), in which the liner or cap changes"], "method": "Plane-wave PAW r²SCAN, at a cutoff of 540 eV, with no spin–orbit coupling, zero-point energy, tunnelling or entropy. The periodic cell has 164 sites and one defect, 9.3 Å from its images. Its size is fixed, as are the atoms at its second interface, 15.2 Å away through the Rh and 9.7 Å on the other side. The perfect crystal's cell has 108 sites, and meshes that are about as dense. A learned potential proposed the defect's forms and the hops between them, some of several atoms at once, from 4.5 Å into the Rh, where heights are negative, to 1.0 Å beyond the interface. The guest wasn't tried on the sites of the Al2O3 or inside that, where it may lie lower. An optimiser of ours then relaxed on r²SCAN's forces the forms that might be lowest, and the forms and saddles of the lowest routes, aiming at 0.03 eV/Å, on 6 k-points and with a Gaussian smearing of 0.25 eV. Those runs had no spin. It passed by those of the host's hops that the potential, corrected by the case's DFT results, put about 0.3 eV or more under their route's top. Hops in which atoms pass from site to site in a ring round the cell were left out. Each relaxed hop was traced from end to end, in steps that move no atom by more than about 1 Å, so a short one may have no points but its ends and its top. No frequencies were calculated. Each energy is a single point on 33 k-points, with a search for lower electronic states, extrapolated from a smearing of 0.15 eV. There the program solves a few k-points and interpolates to the rest, and the search's trials take a coarser mesh. The other methods are such single points on r²SCAN's deciding structures, on 33 k-points, scaled to their own volume of Rh: PBEsol (510 eV, lengths × 0.9943) and RPBE (510 eV, lengths × 1.0142). Lengths, charges and moments are r²SCAN's. A route is a chain of hops that carries Hf on without end, at least partly along the named direction, and its migration barrier is its highest point over that defect's lowest form. A guest and its vacancy or extra atom travel together, within about half the cell's width, so routes on which they part are left out. Each activation energy counts from the lowest state in its own cell, so where the interface binds the mover it can have a higher one than the crystal and still carry more. An activation energy adds the cost of forming that defect from the lowest state of Hf in the same cell, with the host's atoms taken from or given to the perfect crystal.", "known_errors": "In random cases without a gap, a second search, twice as hard and on another potential, changed the easiest direction's value by 0.03 eV on average (2% of the mean value), and by over 0.1 eV in 4 of 32, and the other direction's by 0.02 eV on average (1% of the mean value), and by over 0.1 eV in 3 of 32. In tests, mostly of metals' grain boundaries, a new search in a cell of about twice the area changed the easiest direction's value by 0.15 eV on average (8% of the mean value), and by over 0.1 eV in 7 of 12, and the other direction's by 0.13 eV on average (6% of the mean value), and by over 0.1 eV in 3 of 11. One ordered boundary or interface at 0 K isn't a real one, which is more disordered and has many routes.", "lab_check": "This sort missed its lab check, of activation energies along wires' interfaces. Differences between liners or caps were off by 0.39 eV, or 128% of their measured size. Real liners and caps are often amorphous, and ours are crystals.", "clean_interface": {"method": "r²SCAN", "surface_cells_of_wire_and_partner": [3, 1], "angle_between_their_shortest_lattice_vectors_deg": 30.0, "wire_strain_percent": 0, "partner_principal_strains_percent": [-2.2, -2.2], "wire_thickness_A": 15.2, "partner_thickness_A": 9.7, "wire_atoms_in_a_full_layer": 12, "wire_atoms_added_at_the_interface": 0, "wires_outer_layers": [{"atoms": 12, "spacing_from_the_partners_first_layer_A": 1.94}], "pairs_across_the_interface": {"Rh-Al": {"shortest_A": 2.54, "within_3.16_A": {"pairs_per_nm2": 16.0, "mean_A": 2.54}}, "Rh-O": {"shortest_A": 2.33, "within_2.5_A": {"pairs_per_nm2": 16.0, "mean_A": 2.33}}}, "work_of_separation_J_m2": 1.43, "work_of_parting_one_layer_within_the_wire_J_m2": 4.7, "found_by": "learned potentials' searches over translations and the number of the wire's atoms, with the lowest forms relaxed in r²SCAN. The orientation and termination were chosen, and the interface was kept sharp.", "works_between_the_materials": "They're of this form in a slab with the oxide's far face bare, since a second interface raises them."}, "in_the_perfect_crystal": [{"defect": "Hf on a site", "searched": {"PET-MAD": {"starts": 5, "forms": 1}, "r²SCAN": {"forms": 1}}, "forms": [{"form": "A", "Hf": {"neighbours_A": {"Rh": [2.71, 2.71, 2.71, 2.71, 2.72, 2.72, 2.72, 2.72, 2.72, 2.72, 2.72, 2.72]}, "next_atom_beyond_those_A": 3.79, "Voronoi_volume_A3": 14.2, "from_the_nearest_Rh_site_A": 0.0, "Bader_charge_e": 1.77}, "over_the_lowest_form_eV": {"r²SCAN": 0.0}}], "lowest_form_over_the_lowest_state_of_Hf_here_eV": {"r²SCAN": 0.0, "PBEsol": 0.0, "RPBE": 0.0}}, {"defect": "Hf in place of Rh, with one Rh vacancy", "searched": {"PET-MAD": {"starts": 20, "forms": 5, "paths": 14}, "r²SCAN": {"forms": 3, "paths": 2, "further_tops_looked_at": 1}}, "forms": [{"form": "A", "Hf": {"neighbours_A": {"Rh": [2.7, 2.7, 2.7, 2.7, 2.72, 2.72, 2.73, 2.73, 2.73, 2.73, 2.74, 2.77]}, "next_atom_beyond_those_A": 3.75, "Voronoi_volume_A3": 14.3, "from_the_nearest_Rh_site_A": 0.05, "Bader_charge_e": 1.78}, "emptiest_Rh_site_before_it_was_emptied": {"neighbours_A": {"Rh": [2.69, 2.69, 2.69, 2.69, 2.69, 2.69, 2.69, 2.69, 2.69, 2.69, 2.69, 2.69]}, "next_atom_beyond_those_A": 3.8, "Voronoi_volume_A3": 13.7}, "nearest_atom_to_that_site_now_A": 2.58, "Hf_to_that_A": 5.32, "over_the_lowest_form_eV": {"r²SCAN": 0.0}}, {"form": "B", "Hf": {"neighbours_A": {"Rh": [2.66, 2.66, 2.66, 2.66, 2.71, 2.71, 2.77, 2.77, 2.77, 2.77, 2.83]}, "next_atom_beyond_those_A": 3.64, "Voronoi_volume_A3": 15.5, "from_the_nearest_Rh_site_A": 0.15, "Bader_charge_e": 1.78}, "emptiest_Rh_site_before_it_was_emptied": {"neighbours_A": {"Rh": [2.69, 2.69, 2.69, 2.69, 2.69, 2.69, 2.69, 2.69, 2.69, 2.69, 2.69, 2.69]}, "next_atom_beyond_those_A": 3.8, "Voronoi_volume_A3": 13.7}, "nearest_atom_to_that_site_now_A": 2.54, "Hf_to_that_A": 2.54, "over_the_lowest_form_eV": {"r²SCAN": 0.06}}, {"form": "C", "Hf": {"neighbours_A": {"Rh": [2.71, 2.71, 2.71, 2.71, 2.71, 2.72, 2.72, 2.72, 2.72, 2.72, 2.73, 2.74]}, "next_atom_beyond_those_A": 3.78, "Voronoi_volume_A3": 14.2, "from_the_nearest_Rh_site_A": 0.01, "Bader_charge_e": 1.77}, "emptiest_Rh_site_before_it_was_emptied": {"neighbours_A": {"Rh": [2.69, 2.69, 2.69, 2.69, 2.69, 2.69, 2.69, 2.69, 2.69, 2.69, 2.69, 2.69]}, "next_atom_beyond_those_A": 3.8, "Voronoi_volume_A3": 13.7}, "nearest_atom_to_that_site_now_A": 2.63, "Hf_to_that_A": 4.65, "over_the_lowest_form_eV": {"r²SCAN": 0.19}}], "lowest_form_over_the_lowest_state_of_Hf_here_eV": {"r²SCAN": 1.66, "PBEsol": 1.91, "RPBE": 1.57}, "main_hops": [{"hop": 1, "between_forms": ["B", "B"], "atoms_that_move_A": [["Hf", 2.39]], "Hf_at_the_top": {"neighbours_A": {"Rh": [2.49, 2.49, 2.49, 2.49, 2.95, 2.95, 2.95, 2.96]}, "next_atom_beyond_those_A": 3.52, "Voronoi_volume_A3": 17.6, "Bader_charge_e": 1.79}, "top_over_its_two_ends_eV": {"r²SCAN": [1.15, 1.15]}, "top_over_the_lowest_form_eV": {"r²SCAN": 1.21}}, {"hop": 2, "between_forms": ["B", "C"], "atoms_that_move_A": [["Rh", 2.59]], "Rh_at_the_top": {"neighbours_A": {"Rh": [2.46, 2.46, 2.47, 2.48]}, "next_atom_beyond_those_A": 2.86, "Voronoi_volume_A3": 17.2, "Bader_charge_e": 0.03}, "top_over_its_two_ends_eV": {"r²SCAN": [1.82, 1.69]}, "top_over_the_lowest_form_eV": {"r²SCAN": 1.88}}], "lowest_route_in_any_direction": {"hops_in_a_repeat": 7, "repeat_A": 2.69, "highest_hop": 2, "migration_barrier_eV": {"r²SCAN": 1.88, "PBEsol": 1.96, "RPBE": 1.71}}}, {"defect": "Hf as an interstitial, or on a site beside an interstitial Rh atom", "not_calculated": "The learned potential put this defect's forms, and any routes that it found, over 1 eV above another's."}], "at_the_interface": [{"defect": "Hf on a site", "searched": {"PET-MAD": {"starts": 20, "forms": 5}, "r²SCAN": {"forms": 1}}, "forms": [{"form": "A", "Hf": {"height_A": -0.73, "neighbours_A": {"O": [2.07]}, "next_atom_beyond_those_A": 2.66, "Voronoi_volume_A3": 14.2, "from_the_nearest_Rh_site_A": 0.24, "moment_muB": -0.0}, "host_atoms_well_off_their_sites": 1, "over_the_lowest_form_eV": {"r²SCAN": 0.0}}]}, {"defect": "Hf in place of Rh, with one Rh vacancy", "searched": {"PET-MAD": {"starts": 82, "forms": 61, "paths": 156}, "r²SCAN": {"forms": 13, "paths": 12, "further_tops_looked_at": 1}}, "forms": [{"form": "A", "Hf": {"height_A": -0.76, "neighbours_A": {"O": [2.08]}, "next_atom_beyond_those_A": 2.65, "Voronoi_volume_A3": 14.3, "from_the_nearest_Rh_site_A": 0.23, "Bader_charge_e": 1.95, "moment_muB": -0.0}, "emptiest_Rh_site_before_it_was_emptied": {"height_A": -0.97, "neighbours_A": {"O": [2.33], "Al": [2.54], "Rh": [2.61, 2.61, 2.62, 2.62, 2.66, 2.67, 2.71, 2.84, 2.84]}, "next_atom_beyond_those_A": 3.47, "Voronoi_volume_A3": 13.5}, "nearest_atom_to_that_site_now_A": 2.33, "Hf_to_that_A": 5.24, "host_atoms_well_off_their_sites": 1, "over_the_lowest_form_eV": {"r²SCAN": 0.0}}, {"form": "B", "Hf": {"height_A": -0.73, "neighbours_A": {"O": [2.08]}, "next_atom_beyond_those_A": 2.6, "Voronoi_volume_A3": 15.4, "from_the_nearest_Rh_site_A": 0.33, "Bader_charge_e": 1.94, "moment_muB": -0.0}, "emptiest_Rh_site_before_it_was_emptied": {"height_A": -0.97, "neighbours_A": {"O": [2.33], "Al": [2.54], "Rh": [2.61, 2.61, 2.62, 2.62, 2.66, 2.67, 2.71, 2.84, 2.84]}, "next_atom_beyond_those_A": 3.47, "Voronoi_volume_A3": 13.5}, "nearest_atom_to_that_site_now_A": 2.3, "Hf_to_that_A": 2.41, "host_atoms_well_off_their_sites": 1, "over_the_lowest_form_eV": {"r²SCAN": 0.03}}, {"form": "C", "Hf": {"height_A": -0.75, "neighbours_A": {"O": [2.08]}, "next_atom_beyond_those_A": 2.62, "Voronoi_volume_A3": 15.4, "from_the_nearest_Rh_site_A": 0.29, "Bader_charge_e": 1.93, "moment_muB": -0.0}, "emptiest_Rh_site_before_it_was_emptied": {"height_A": -0.97, "neighbours_A": {"O": [2.33], "Al": [2.54], "Rh": [2.61, 2.61, 2.62, 2.62, 2.66, 2.67, 2.71, 2.84, 2.84]}, "next_atom_beyond_those_A": 3.47, "Voronoi_volume_A3": 13.5}, "nearest_atom_to_that_site_now_A": 2.3, "Hf_to_that_A": 2.46, "host_atoms_well_off_their_sites": 1, "over_the_lowest_form_eV": {"r²SCAN": 0.08}}, {"form": "D", "Hf": {"height_A": -0.74, "neighbours_A": {"O": [2.07]}, "next_atom_beyond_those_A": 2.66, "Voronoi_volume_A3": 14.2, "from_the_nearest_Rh_site_A": 0.24, "Bader_charge_e": 1.92, "moment_muB": -0.0}, "emptiest_Rh_site_before_it_was_emptied": {"height_A": -0.97, "neighbours_A": {"O": [2.33], "Al": [2.54], "Rh": [2.61, 2.61, 2.62, 2.62, 2.66, 2.67, 2.71, 2.84, 2.84]}, "next_atom_beyond_those_A": 3.47, "Voronoi_volume_A3": 13.5}, "nearest_atom_to_that_site_now_A": 2.33, "Hf_to_that_A": 4.62, "host_atoms_well_off_their_sites": 1, "over_the_lowest_form_eV": {"r²SCAN": 0.36}}, {"form": "E", "Hf": {"height_A": -0.72, "neighbours_A": {"O": [2.06]}, "next_atom_beyond_those_A": 2.67, "Voronoi_volume_A3": 14.4, "from_the_nearest_Rh_site_A": 0.26, "moment_muB": -0.0}, "emptiest_Rh_site_before_it_was_emptied": {"height_A": -3.13, "neighbours_A": {"Rh": [2.69, 2.69, 2.69, 2.69, 2.69, 2.69, 2.69, 2.69, 2.69, 2.71, 2.71, 2.71]}, "next_atom_beyond_those_A": 3.71, "Voronoi_volume_A3": 13.8}, "nearest_atom_to_that_site_now_A": 2.52, "Hf_to_that_A": 4.72, "host_atoms_well_off_their_sites": 1, "over_the_lowest_form_eV": {"r²SCAN": 1.05}}, {"form": "F", "Hf": {"height_A": -0.88, "neighbours_A": {"O": [2.15], "Rh": [2.57, 2.62, 2.67, 2.73, 2.74, 2.85, 2.88, 2.97], "Al": [2.82]}, "next_atom_beyond_those_A": 3.3, "Voronoi_volume_A3": 15.4, "from_the_nearest_Rh_site_A": 0.23, "Bader_charge_e": 1.88, "moment_muB": -0.0}, "emptiest_Rh_site_before_it_was_emptied": {"height_A": -0.97, "neighbours_A": {"O": [2.33], "Al": [2.54], "Rh": [2.61, 2.61, 2.62, 2.62, 2.66, 2.67, 2.71, 2.84, 2.84]}, "next_atom_beyond_those_A": 3.47, "Voronoi_volume_A3": 13.5}, "nearest_atom_to_that_site_now_A": 2.38, "Hf_to_that_A": 2.41, "over_the_lowest_form_eV": {"r²SCAN": 1.1}}], "main_hops": [{"hop": 1, "between_forms": ["F", "C"], "atoms_that_move_A": [["Hf", 2.24], ["Al", 1.22]], "Hf_at_the_top": {"height_A": -0.85, "neighbours_A": {"O": [2.15], "Rh": [2.51, 2.61, 2.67, 2.75, 2.77], "Al": [2.8]}, "next_atom_beyond_those_A": 2.97, "Voronoi_volume_A3": 15.7, "Bader_charge_e": 1.89, "moment_muB": -0.0}, "top_over_its_two_ends_eV": {"r²SCAN": [0.46, 1.48]}, "top_over_the_lowest_form_eV": {"r²SCAN": 1.56}}, {"hop": 2, "between_forms": ["one that isn't listed", "one that isn't listed"], "atoms_that_move_A": [["Rh", 2.61]], "Rh_at_the_top": {"height_A": -2.06, "neighbours_A": {"Rh": [2.49, 2.5, 2.51, 2.53, 2.79, 2.88, 2.9, 2.92], "Al": [2.81]}, "next_atom_beyond_those_A": 3.43, "Voronoi_volume_A3": 16.7, "moment_muB": 0.02}, "top_over_the_lowest_form_eV": {"r²SCAN": 1.84}}, {"hop": 3, "between_forms": ["E", "D"], "atoms_that_move_A": [["Rh", 2.62]], "Rh_at_the_top": {"height_A": -2.06, "neighbours_A": {"Rh": [2.5, 2.5, 2.51, 2.53, 2.8, 2.88, 2.91, 2.91], "Al": [2.81]}, "next_atom_beyond_those_A": 3.43, "Voronoi_volume_A3": 16.7, "Bader_charge_e": -0.08, "moment_muB": 0.02}, "top_over_its_two_ends_eV": {"r²SCAN": [0.82, 1.51]}, "top_over_the_lowest_form_eV": {"r²SCAN": 1.87}}], "lowest_route_along_[-101]": {"hops_in_a_repeat": 17, "repeat_A": {"[-101]": 4.03, "[1-21]": 2.33}, "highest_hop": 3, "migration_barrier_eV": {"r²SCAN": 1.87, "PBEsol": 2.02, "RPBE": 1.75}}, "lowest_route_along_[1-21]": {"hops_in_a_repeat": 17, "repeat_A": {"[-101]": 4.03, "[1-21]": 2.33}, "highest_hop": 3, "migration_barrier_eV": {"r²SCAN": 1.87, "PBEsol": 2.02, "RPBE": 1.75}}}, {"defect": "Hf as an interstitial, or on a site beside an interstitial Rh atom", "not_calculated": "The learned potential put this defect's forms, and any routes that it found, over 1 eV above another's."}], "no_result": "These searches give no activation energy along the interface, since its energies there include the clean cell's own gain.", "run_times": ["search for forms and paths on the learned potential PET-MAD, 13 runs (107 to 164 atoms): 2 to 3,652 s each on 8 vCPUs (AMD EPYC, Intel Xeon).", "search for forms and paths on the learned potential PET-MAD, 2 runs (163 to 165 atoms): 2,058 to 2,456 s each on 16 vCPUs (AMD EPYC).", "force constants on the learned potential PET-MAD, from which DFT's optimiser starts, 8 runs (163 to 164 atoms): 70 to 296 s each on 8 vCPUs (AMD EPYC, Intel Xeon).", "r²SCAN relaxations of forms, paths and saddles in the DFT code, 10 runs (163 to 164 atoms): 14 to 129 s each on one H100.", "r²SCAN single point, with a search for lower electronic states, in the DFT code, 16 runs (107 to 164 atoms): 40 to 138 s each on one H100.", "PBEsol stresses of the perfect crystal, for its lattice, in the DFT code (1 atoms): 6 s on 16 vCPUs (AMD EPYC).", "PBEsol single point, with a search for lower electronic states, in the DFT code, 10 runs (107 to 164 atoms): 22 to 48 s each on one H100.", "RPBE stresses of the perfect crystal, for its lattice, in the DFT code (1 atoms): 5 s on 16 vCPUs (AMD EPYC).", "RPBE single point, with a search for lower electronic states, in the DFT code, 10 runs (107 to 164 atoms): 24 to 47 s each on one H100.", "r²SCAN single point, with a search for lower electronic states, in the DFT code, 2 runs (108 to 164 atoms): 37 to 96 s each on one H200.", "PBEsol single point, with a search for lower electronic states, in the DFT code (164 atoms): 34 s on one H200.", "RPBE single point, with a search for lower electronic states, in the DFT code (164 atoms): 40 s on one H200.", "r²SCAN relaxations of forms, paths and saddles in the DFT code, 6 runs (107 to 108 atoms): 202 to 936 s each on 8 vCPUs (AMD EPYC, AMD EPYC 9755)."]}